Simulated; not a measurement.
{"film": "amorphous In–Ga–Zn oxide (In:Ga:Zn = 4:2:3)", "defect": "an oxygen vacancy", "series": "Oxygen vacancies in amorphous In–Ga–Zn oxide (In:Ga:Zn = 4:2:3), from site to site", "method": "Plane-wave PAW DFT in our DFT code, at the one k-point (¼, ¼, ¼) and at the film's own fixed lattice. r²SCAN found the structures, with the middle of a smooth cutoff at 330 eV in the searches and then at 540 eV. HSE06, DD-PBE0 and HISS are single points at those structures, at 510 eV. DD-PBE0 has 1/ε∞ = 0.267 of exact exchange, by the film's calculated ε∞, and HISS is a double range-separated hybrid. An even number of electrons was relaxed without spin, and then tested for a lower magnetic state in r²SCAN, but in the hybrids only at saddles with a narrow gap. \"HSE06, relaxed\" is no single point, but has each structure converged again in HSE06. At each charge DFT relaxed starting structures about the site, and for a full shell that stayed there a learned potential proposed more. The lowest form at the site was taken, which needn't be the lowest in the cell. Where hops were searched, it then settled, step by step, into any lower minimum that it reaches with its electrons kept, either over less than 0.2 eV or, if that minimum is no hop away, by a way no higher than its lowest hop. Values are for the settled form unless they say otherwise. A vacancy lies at that O site of the perfect film which is left over when all O are matched to those by the least movement, so it can move while trapped electrons stay on some of the same metals. An ionised one often settles at another site, and its main level then includes that move. Annealing, which wasn't done, would let an ionised one find lower sites and the glass close up further about it, and so raise its levels. A hop moves an O or H by over 1.5 Å to another site, or changes what an H is bonded to. It keeps any trapped electrons at every minimum and saddle on its way, and in r²SCAN has a barrier back of at least 0.15 eV. Its barrier is r²SCAN's highest saddle over the start, with no zero-point energy or correction for images. Where it has several, those within 0.1 eV of that one were tested too, and some lower ones, as where its prefactor is large. Its rate adds the waiting time over any of them that lengthens the wait by a quarter or more in some method. An untested one may still be the slowest. A rate is along that one way, and counts no time in any minimum but the start. A hop's end may fall further. A single hop may be undone, so these aren't the activation energies of diffusion. Climbing-image nudged elastic bands (NEBs) ran towards the likeliest neighbouring minima. A saddle was sought at each hump, and any that converged was relaxed down both sides, until saddles, or NEBs with no hump, joined the two ends, or a few rounds had run. The lowest hops found are given, with each sort of end in turn. Rates are from harmonic transition-state theory with quantum modes and no thermal expansion, times Skodje and Truhlar's tunnelling factor for a parabolic barrier. A prefactor is one saddle's rate divided by exp(−barrier/kT), so it includes the zero-point energy, which the barrier leaves out. Every method's rate has r²SCAN's prefactor, in which any other mode within 15 cm⁻¹ of zero counts as 15. The modes are the whole cell's, at the lower cutoff. Structures and charges are r²SCAN's. In, Ga and Zn count as bonded to O within 2.65, 2.35 and 2.5 Å, and to H within 2.45, 2.2 and 2.25. A bond to O is broken or made if it passes that by 0.15 Å on both sides. Coordinates are in Å from the O, the vacant site, the H or the middle of two H.", "film's_making": "The film is modelled by 6 cubic, periodic and stoichiometric cells of 168 atoms, with no surface and no hydrogen of their own. A learned potential cooled each from a melt, at 10 K/ps from 1,900 to 700 K, at no pressure. 2 more of this film's cells were dropped for beginning to crystallise. r²SCAN relaxed the cells to zero pressure, though a cube keeps a shear stress of about 1 GPa, and aged them: it put a vacancy (neutral, and +2) or a proton at each O, or a hydride beside each metal atom, relaxed, undid that and relaxed again, and kept any form that was over 0.04 eV lower with no O–O or metal–metal bond. A wider search can still find lower ones. A sputtered or ALD film isn't made so, and its structure may differ.", "known_errors": "At 34 sites r²SCAN's search was repeated with twice the effort and another seed. Of their 50 lowest barriers, 37 stayed within 0.05 eV. The rest moved by a median of 24%, and three several-fold, mostly as the defect began in another form. At the full cutoff and with opposite finite differences, 12 hops' r²SCAN prefactors moved by 0.08 of a decade (root mean square; 20%), but the harmonic approximation itself wasn't tested. Converged again in cells eight times as large, in r²SCAN at the lower cutoff, 61 barriers moved by 0.10 eV (root mean square; 12% of their mean), and most where the defect rearranges the film widely. Nine more had saddles whose filled level lay over r²SCAN's conduction edge or within 0.3 eV of it, and at least four of those ionised. Even with their electrons kept at the defect, the nine fell by 25% on average (17% in HSE06 at those structures), and two by over 75%. At the same structures, 31 r²SCAN barriers differed in VASP by 0.05 eV (root mean square; 6%). Against the RPA at the same structures, 36 barriers of defects with H were on average 12% lower in r²SCAN, and 7 to 8% in HSE06 and DD-PBE0, while HISS's scattered by 12%. For 24 of bare vacancies, the root mean square difference was 5% in HSE06 and DD-PBE0, 10% in r²SCAN and 14% in HISS. ", "lab_check": "We found no measured barrier or rate that is known to be this defect's, so these values are unchecked. Models of films' anneals and transistors' drift that were built on like calculations have missed their tests against measurements.", "cell": {"atoms": "In32 Ga16 Zn24 O96", "side_Å": 13.0, "film's_density_g/cm³": 6.04}, "site": "cell 3, site 76 (In4), an O that was chosen at random, apart from its cell's others, but its defect then led to a lower form of the cell, in which it needn't be a typical one", "charges": [{"charge": "+2", "start": {"vacant_O_site_in_the_perfect_film": {"its_metals_(and_how_many_O_each_has)": "In at 2.09 Å (6 O), In at 2.19 Å (6 O), In at 2.24 Å (5 O), In at 2.28 Å (6 O)", "Bader_charge_e": -1.29, "electron's_potential_energy_over_the_mean_at_O_eV": 0.42}}, "search": "11 relaxations at neighbouring places, 13 NEBs and 18 saddles", "hops": [{"hop": "the vacancy moves", "saddles_on_the_way": 1, "film's_change": {"furthest_move": "O by 1.82 Å", "move_over_0.5_Å": "2 O and 1 In", "bonds_broken": "1 In–O and 2 Zn–O", "bonds_made": "4 In–O"}, "saddle": {"its_unstable_mode_moves_most": "O", "moving_O's_metals": "In at 2.08 Å (5 O), In at 2.19 Å (5 O), In at 2.30 Å (6 O), In at 2.64 Å (5 O)", "atoms_within_3.5_Å_of_the_moving_O_xyz": "O 0.00 0.00 0.00; In 0.35 -1.94 0.63; In -0.05 0.91 -1.99; In 1.93 1.11 0.60; O 0.60 2.45 -0.58; In -2.02 0.61 1.58; O 1.65 -0.66 2.09; O -0.26 -2.93 -1.18; O -1.25 2.49 1.61; O -1.75 2.03 -1.80; O -0.45 -0.51 -3.42", "imaginary_wavenumber_cm⁻¹": 68}, "end": {"metals_about_the_emptied_site": "In3"}, "end_over_the_start_eV": {"r²SCAN": -0.3, "HSE06": -0.4, "DD-PBE0": -0.44, "HISS": -0.67, "HSE06, relaxed": -0.45}, "barrier_eV": {"r²SCAN": 0.24, "HSE06": 0.25, "DD-PBE0": 0.25, "HISS": 0.17, "HSE06, relaxed": 0.25}, "barrier's_range_across_methods": {"eV": 0.08, "percent_of_their_mean": 35}, "zero-point_change_eV": 0.02, "rates": {"100 °C": {"prefactor_THz": 21.0, "log10_of_the_rate_per_second": {"r²SCAN": 10.0, "HSE06": 9.9, "DD-PBE0": 10.0, "HISS": 11.0, "HSE06, relaxed": 9.9}, "range_in_decades": 1.1}, "250 °C": {"prefactor_THz": 25.0, "log10_of_the_rate_per_second": {"r²SCAN": 11.1, "HSE06": 11.0, "DD-PBE0": 11.0, "HISS": 11.7, "HSE06, relaxed": 11.0}, "range_in_decades": 0.8}, "400 °C": {"prefactor_THz": 28.0, "log10_of_the_rate_per_second": {"r²SCAN": 11.6, "HSE06": 11.5, "DD-PBE0": 11.6, "HISS": 12.2, "HSE06, relaxed": 11.6}, "range_in_decades": 0.6}}}, {"hop": "the vacancy moves", "saddles_on_the_way": 3, "at_the_highest": "a rearrangement on the way", "film's_change": {"furthest_move": "O by 2.32 Å", "move_over_0.5_Å": "5 O and 1 In", "bonds_broken": "1 In–O, 1 Ga–O and 1 Zn–O", "bonds_made": "2 In–O and 1 Ga–O"}, "saddle": {"its_unstable_mode_moves_most": "O", "moving_O's_metals": "Zn at 1.85 Å (4 O), In at 2.05 Å (5 O)", "atoms_within_3.5_Å_of_the_moving_O_xyz": "O 0.00 0.00 0.00; Zn 0.29 1.81 -0.25; In 1.34 -1.07 1.12; Zn -0.38 -0.43 -2.65; O -1.73 2.22 -0.41; O -0.05 -0.87 2.92; In -2.00 -0.52 2.30; O 2.91 -1.05 -0.35; O -2.40 -1.85 0.82; O 1.07 -1.68 -2.58; Ga -2.82 1.10 -1.33; O -2.24 -0.18 -2.47; O 0.98 2.88 -1.63", "imaginary_wavenumber_cm⁻¹": 109}, "end": {"metals_about_the_emptied_site": "In3Ga"}, "end_over_the_start_eV": {"r²SCAN": -0.07, "HSE06": 0.03, "DD-PBE0": 0.04, "HISS": 0.11, "HSE06, relaxed": 0.02}, "barrier_eV": {"r²SCAN": 0.48, "HSE06": 0.53, "DD-PBE0": 0.54, "HISS": 0.62, "HSE06, relaxed": 0.52}, "barrier's_range_across_methods": {"eV": 0.14, "percent_of_their_mean": 27}, "zero-point_change_eV": -0.03, "other_saddles_that_slow_it": [{"over_r²SCAN's_highest_eV": {"r²SCAN": -0.12, "HSE06": -0.15, "DD-PBE0": -0.14, "HISS": -0.13}, "imaginary_wavenumber_cm⁻¹": 110, "zero-point_change_eV": -0.04, "prefactor_THz": {"100 °C": 24.0, "250 °C": 21.0, "400 °C": 20.0}}], "rates": {"100 °C": {"prefactor_THz": 57.0, "log10_of_the_rate_per_second": {"r²SCAN": 7.3, "HSE06": 6.6, "DD-PBE0": 6.4, "HISS": 5.4, "HSE06, relaxed": 6.7}, "range_in_decades": 1.9}, "250 °C": {"prefactor_THz": 52.0, "log10_of_the_rate_per_second": {"r²SCAN": 9.1, "HSE06": 8.6, "DD-PBE0": 8.5, "HISS": 7.7, "HSE06, relaxed": 8.6}, "range_in_decades": 1.4}, "400 °C": {"prefactor_THz": 50.0, "log10_of_the_rate_per_second": {"r²SCAN": 10.0, "HSE06": 9.7, "DD-PBE0": 9.6, "HISS": 9.0, "HSE06, relaxed": 9.7}, "range_in_decades": 1.1}}, "notes": ["Its rates count the other saddle given too, while the barrier and the prefactor beside them are those of r²SCAN's highest alone. A height over it is from single points at both saddles, as the search left them, with spin tested only at a narrow gap. Relaxed HSE06 takes HSE06's."]}, {"hop": "the vacancy moves", "saddles_on_the_way": 1, "film's_change": {"furthest_move": "O by 2.07 Å", "move_over_0.5_Å": "8 O, 1 In and 1 Zn", "bonds_broken": "2 In–O, 1 Ga–O and 2 Zn–O", "bonds_made": "4 In–O"}, "saddle": {"its_unstable_mode_moves_most": "O", "moving_O's_metals": "In at 2.13 Å (4 O), In at 2.15 Å (5 O), In at 2.42 Å (6 O)", "atoms_within_3.5_Å_of_the_moving_O_xyz": "O 0.00 0.00 0.00; In 1.33 -1.37 -0.94; In -2.13 -0.14 0.23; In 0.22 0.24 2.40; O -1.44 1.49 1.64; Zn -0.03 1.94 -1.86; O -2.30 -1.36 -1.44; Ga -0.41 2.88 0.94; O 1.12 2.13 1.95; O 3.05 -0.70 -0.01; O 0.30 -3.10 -0.44; O 2.23 -0.30 -2.47; O 0.65 3.25 -0.56", "imaginary_wavenumber_cm⁻¹": 133}, "end": {"metals_about_the_emptied_site": "In2Zn"}, "end_over_the_start_eV": {"r²SCAN": 0.47, "HSE06": 0.4, "DD-PBE0": 0.38, "HISS": 0.23, "HSE06, relaxed": 0.39}, "barrier_eV": {"r²SCAN": 0.76, "HSE06": 0.76, "DD-PBE0": 0.76, "HISS": 0.77, "HSE06, relaxed": 0.75}, "barrier's_range_across_methods": {"eV": 0.02, "percent_of_their_mean": 3}, "zero-point_change_eV": 0.01, "rates": {"100 °C": {"prefactor_THz": 5.6, "log10_of_the_rate_per_second": {"r²SCAN": 2.5, "HSE06": 2.5, "DD-PBE0": 2.4, "HISS": 2.3, "HSE06, relaxed": 2.6}, "range_in_decades": 0.3}, "250 °C": {"prefactor_THz": 6.0, "log10_of_the_rate_per_second": {"r²SCAN": 5.5, "HSE06": 5.5, "DD-PBE0": 5.4, "HISS": 5.3, "HSE06, relaxed": 5.5}, "range_in_decades": 0.2}, "400 °C": {"prefactor_THz": 6.2, "log10_of_the_rate_per_second": {"r²SCAN": 7.1, "HSE06": 7.1, "DD-PBE0": 7.1, "HISS": 7.0, "HSE06, relaxed": 7.2}, "range_in_decades": 0.2}}}]}], "note_on_the_runs": "A run of rough relaxations has up to four, with the time of all and the steps of the longest.", "run_times": ["rough r²SCAN relaxations of a search, in our DFT code, 14 runs (167 atoms): 71 to 605 s each on 8 vCPUs (AMD EPYC).", "rough r²SCAN bands, with their saddles and descents, in our DFT code, 74 runs (167 atoms): 96 to 2,088 s each on 8 vCPUs (AMD EPYC, Intel Xeon).", "r²SCAN saddle search and single point, in our DFT code, 3 runs (167 atoms): 322 to 382 s each on 8 vCPUs (AMD EPYC).", "single points in HSE06, DD-PBE0, HISS, with the search for lower states, in our DFT code, 6 runs (167 atoms): 43 to 63 s each on one H200.", "HSE06 saddle search and single point, in our DFT code, 3 runs (167 atoms): 35 to 44 s each on one H200.", "r²SCAN relaxation and single point, in our DFT code, 3 runs (167 atoms): 260 to 316 s each on 8 vCPUs (AMD EPYC).", "HSE06 relaxation and single point, in our DFT code, 3 runs (167 atoms): 21 to 28 s each on one H200.", "the whole cell's rough r²SCAN force constants, by finite differences, in our DFT code, 4 runs (167 atoms): 174 to 216 s each on one H200.", "the whole cell's rough r²SCAN force constants, by finite differences, in our DFT code, 2 runs (167 atoms): 177 to 182 s each on one H100.", "single points in r²SCAN, HSE06, DD-PBE0, HISS, with the search for lower states, in our DFT code, 3 runs (167 atoms): 43 to 45 s each on one H100."]}